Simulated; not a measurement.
{"material": "amorphous Si₅₆Mg₃₅Ti₉ oxide", "family": "silicate, aluminate and oxynitride glasses", "design": {"Al": 0, "Mg": 35, "Sr": 0, "La": 0, "Y": 0, "Sc": 0, "Ta": 0, "Ti": 9, "nitrogen": 0}, "nominal_atomic_percent": {"Si": 21.13, "Mg": 13.21, "Ti": 3.4, "O": 62.26}, "method": "One small cell of this glass, which a learned potential quenched from the melt. r²SCAN in the DFT code relaxed the atoms without spin, in a cell whose volume the potential had set, and HSE06 was run on the result. A gap lies between a cell's highest filled and lowest empty levels at Γ, so tail and defect states count. The formation energy is from the elements' crystals and O₂ and N₂ molecules, with no correction. The quench is many orders of magnitude faster than any real melt's, and the glass has no hydrogen or pores, so a deposited film may be denser or lighter. This composition may crystallise or unmix when it is really melted.", "check_against_measurements": "None of these values has been checked against measurements.", "atoms_in_the_cell": {"Mg": 11, "O": 51, "Si": 17, "Ti": 3}, "shows_crystalline_order": false, "formation_energy_ev_per_atom": -2.932, "r2scan_gap_ev": 3.249, "hse06_gap_ev": 4.619, "relaxation": {"converged": true, "steps": 5, "energy_change_ev": -0.135, "largest_force_left_ev_per_angstrom": 0.045}, "structure_from_the_learned_potential": {"cubic_cell_side_angstrom": 10.311, "positions_angstrom": {"Mg": [[7.395, 4.444, 6.966], [2.702, 1.635, 4.511], [1.826, 1.745, 1.092], [4.623, 1.991, 9.781], [10.14, 5.684, 8.883], [5.916, 10.133, 4.99], [1.901, 2.65, 7.632], [9.359, 2.688, 8.725], [4.423, 4.381, 7.591], [8.009, 7.082, 4.68], [3.83, 4.158, 2.3]], "O": [[2.919, 6.061, 5.027], [4.901, 9.184, 9.454], [4.605, 1.245, 4.595], [1.1, 9.11, 2.145], [5.493, 1.14, 8.273], [2.316, 3.634, 1.031], [5.354, 9.178, 6.789], [8.793, 7.642, 2.753], [0.695, 4.608, 5.142], [9.462, 10.146, 3.528], [8.277, 1.51, 9.777], [9.496, 0.622, 6.049], [1.629, 1.15, 3.003], [1.651, 6.681, 2.315], [7.112, 8.972, 4.024], [9.635, 4.942, 2.949], [10.039, 6.325, 0.355], [2.978, 3.563, 4.03], [4.428, 5.922, 2.804], [9.624, 7.639, 5.52], [8.519, 2.851, 6.949], [0.763, 9.214, 7.096], [3.174, 0.675, 0.131], [6.891, 7.068, 7.063], [5.648, 3.849, 6.13], [1.833, 1.212, 6.164], [0.509, 1.374, 8.266], [5.991, 4.606, 8.687], [2.705, 5.737, 9.608], [2.426, 8.682, 9.12], [8.491, 4.658, 8.829], [4.258, 6.775, 7.486], [3.424, 8.498, 1.157], [7.116, 1.467, 5.186], [7.189, 6.772, 9.667], [5.286, 7.18, 5.049], [10.133, 1.005, 1.294], [3.339, 3.247, 8.962], [9.276, 2.782, 4.444], [6.145, 3.652, 3.275], [5.123, 2.875, 1.126], [3.287, 8.225, 3.693], [7.26, 9.241, 8.504], [8.324, 5.173, 5.262], [7.122, 4.579, 0.888], [7.929, 9.895, 1.483], [9.236, 7.528, 8.159], [7.709, 2.146, 1.904], [0.848, 3.943, 9.057], [2.756, 4.038, 6.6], [1.086, 6.675, 7.474]], "Si": [[9.527, 4.403, 4.48], [5.78, 9.913, 8.3], [5.379, 7.524, 6.606], [8.259, 9.188, 2.922], [2.276, 4.171, 9.824], [0.57, 0.497, 6.906], [7.653, 7.689, 8.432], [7.15, 5.11, 9.662], [8.468, 1.059, 0.944], [2.388, 8.117, 2.33], [8.624, 1.914, 5.664], [3.453, 9.425, 10.157], [10.309, 7.823, 6.9], [2.317, 4.563, 5.152], [4.01, 6.773, 4.054], [6.57, 3.29, 1.729], [0.421, 0.183, 2.625]], "Ti": [[2.636, 7.063, 8.386], [10.127, 6.462, 2.05], [5.699, 2.7, 4.783]]}}, "structure_relaxed_by_dft": {"cubic_cell_side_angstrom": 10.311, "positions_angstrom": {"Mg": [[7.401, 4.437, 6.945], [2.716, 1.657, 4.516], [1.805, 1.758, 1.099], [4.62, 1.991, 9.798], [10.132, 5.669, 8.907], [5.934, 10.165, 4.972], [1.882, 2.662, 7.618], [9.291, 2.646, 8.713], [4.438, 4.308, 7.586], [8.047, 7.061, 4.689], [3.824, 4.185, 2.304]], "O": [[2.901, 6.084, 5.018], [4.904, 9.201, 9.463], [4.627, 1.29, 4.596], [1.096, 9.102, 2.122], [5.519, 1.156, 8.287], [2.322, 3.641, 1.028], [5.346, 9.205, 6.781], [8.805, 7.622, 2.766], [0.698, 4.605, 5.141], [9.495, 10.098, 3.549], [8.251, 1.491, 9.813], [9.488, 0.594, 6.059], [1.657, 1.134, 3.004], [1.661, 6.667, 2.314], [7.151, 8.964, 4.079], [9.643, 4.903, 2.921], [10.028, 6.306, 0.379], [2.993, 3.586, 4.049], [4.402, 5.954, 2.789], [9.662, 7.626, 5.532], [8.491, 2.829, 6.941], [0.784, 9.228, 7.128], [3.144, 0.663, 0.106], [6.883, 7.08, 7.035], [5.647, 3.854, 6.097], [1.817, 1.226, 6.155], [0.482, 1.4, 8.251], [5.981, 4.591, 8.68], [2.728, 5.727, 9.618], [2.447, 8.632, 9.125], [8.479, 4.664, 8.79], [4.248, 6.804, 7.465], [3.435, 8.494, 1.165], [7.134, 1.464, 5.143], [7.172, 6.769, 9.651], [5.26, 7.208, 5.028], [10.123, 1.02, 1.329], [3.338, 3.223, 8.963], [9.31, 2.761, 4.453], [6.144, 3.712, 3.27], [5.11, 2.908, 1.127], [3.263, 8.25, 3.684], [7.252, 9.25, 8.496], [8.338, 5.147, 5.237], [7.15, 4.548, 0.853], [7.921, 9.898, 1.531], [9.22, 7.53, 8.161], [7.665, 2.138, 1.935], [0.857, 3.947, 9.055], [2.75, 4.079, 6.624], [1.079, 6.685, 7.512]], "Si": [[9.545, 4.38, 4.453], [5.776, 9.927, 8.303], [5.373, 7.551, 6.586], [8.279, 9.16, 2.948], [2.28, 4.153, 9.818], [0.567, 0.509, 6.906], [7.635, 7.691, 8.422], [7.148, 5.107, 9.642], [8.452, 1.061, 0.987], [2.376, 8.109, 2.32], [8.635, 1.897, 5.656], [3.455, 9.414, 10.164], [10.309, 7.84, 6.921], [2.32, 4.582, 5.157], [3.976, 6.796, 4.037], [6.557, 3.306, 1.737], [0.434, 0.178, 2.634]], "Ti": [[2.648, 7.032, 8.389], [10.139, 6.443, 2.061], [5.746, 2.717, 4.754]]}}, "run_times": ["a learned potential's quench at 7 K/ps in LAMMPS, 4 melts to a run, 4 runs (400 to 403 atoms): 3,190 to 3,964 s each on 4 vCPUs (AMD EPYC).", "a learned potential's quench of 6 small cells in LAMMPS (82 atoms): 230 s on 4 vCPUs (AMD EPYC).", "r²SCAN relaxation, 6 runs (79 to 82 atoms): 28 to 45 s each on 16 vCPUs (AMD EPYC, Intel Xeon).", "r²SCAN single point, 6 runs (79 to 82 atoms): 5 to 14 s each on 16 vCPUs (AMD EPYC, Intel Xeon).", "HSE06 single point, 6 runs (79 to 82 atoms): 14 to 30 s each on 16 vCPUs (AMD EPYC, Intel Xeon)."]}